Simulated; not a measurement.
{"reaction": "SiH2Cl2 + CH3 → SiHCl2 + CH4", "what": "Abstraction in the gas: CH3 takes H from Si.", "about": "One reaction of two uncharged molecules in the gas. The first is a precursor for atomic layer or chemical vapour deposition, a fragment of one or the product of its earlier exchanges, and the other a co-reactant, etchant, by-product or radical that it may meet. Such reactions run where doses overlap, and are only analogues of those on a surface. The reaction was listed by rule, so the same pair may react faster in another way, and its molecules may never have been made. Each is taken as a monomer, though some, such as BH3 and many of Al's, dimerise. Formulas show which atoms are joined, and no multiple bonds.", "method": {"program": "PySCF 2.15.1, in Gaussian basis sets with density fitting. Elements beyond Kr have scalar-relativistic core potentials, and lighter ones no relativity.", "search": "The learned potential OrbMol-v2 searched each molecule's shapes, conformers and spins. It sought the path from random guesses with the bonds half made, and by drawing the free molecules together, and followed each saddle down on both sides. Isomers of one complex are taken to interconvert freely.", "structures": "The lowest few forms of each molecule and the lowest path's saddles were relaxed in ωB97X-D3(BJ), in def2-TZVP with def2-SVP on C and H. So were that path's intermediates, and the reactants' complex and the deepest one where the potential binds them by over 34 kJ/mol, in one whole spin. That functional also gave the harmonic vibrations (by finite differences), the dipoles, the Mayer bond orders and the Hirshfeld charges, whose free atoms are spherical, spin-restricted Hartree–Fock ones.", "energies": "Single points on those structures in def2-TZVPD, with no counterpoise correction. ωB97M-V is the main method, and each molecule has the spin that is lowest in it. Open shells are unrestricted, and so is a singlet saddle, pair's complex or molecule with a partly filled d shell, where ωB97X-D3(BJ) finds that lower. Those states were tested for stability only in that functional, from which the others start. The d⁰ molecules of Cr, Ru and Os were tested too, unless a doubt says otherwise, but are taken as open shells only where all four functionals prefer that by 8 kJ/mol or more, since exact exchange favours it. Other singlet molecules are restricted and untested. r²SCAN has no exact exchange, and usually puts barriers too low. Spin–orbit coupling is left out, but for the levels of free O, OH and halogen atoms, which are from separate first-order PBE0 runs in our DFT code.", "CCSD(T)": "On restricted Hartree–Fock orbitals with a frozen core, in def2-TZVPP, plus MP2's change on going to def2-QZVPP. It isn't extrapolated to a complete basis. Transition metals' outer s and p shells, and the d shells of Ga to Br and In to I, are correlated in these valence bases with no counterpoise correction, which overbinds their saddles and complexes (by up to 26 kJ/mol, or 39%, in a few tests in MP2).", "thermal_terms": "Ideal gases at 1 bar, of rigid rotors with unscaled harmonic vibrations, each in one conformer. The entropy of modes under about 100 cm⁻¹ is damped by Grimme's formula. All the methods share these terms.", "rates": "Transition-state theory from the free reactants over each saddle, with Eckart's tunnelling. That is in series with their meeting, as hard spheres 5 Å across, and with the products' parting, by detailed balance with such a meeting (or for a single product, with its falling apart at kT/h). They're forward rates, in the limit of high pressure, with any complex in a steady state. An error of 10 kJ/mol changes one eightfold at 300 °C. The shared entropies' error can be tenfold too, and isn't in the spread."}, "known_errors": ["Against measurements on small molecules, ωB97M-V missed three of our five marks. Its reaction enthalpies are off by 7 kJ/mol on average (8%) in 27 cases with no transition metal, which passed, and by 20 (24%) in 14 with one, which missed. Its 16 rates of abstraction are off threefold on average, which passed. Its 12 other rates are off twentyfold, and their changes between like cases by 106%, which missed. The worst are its only two of transition metals: Ti(NMe2)4 with NH3 is ten million times too slow, for no known reason, and Fe(CO)4 with H2, which changes spin, 20,000 times too fast. Its 20 activation energies are off by 7 kJ/mol (42%), which missed. In that order CCSD(T), which lacks that Ti case, is off by 6%, 16%, elevenfold, eightfold and 21%. Four more cases have no calculated rate. Nearly all the rates are of silanes and germanes, and none is of Mo, W, Ru, Rh or Ir, nor of an exchange between centres, a silylation, an addition to an oxo or a transfer of O.", "In 47 random cases with a rate, most of them small, a separate search from other random starts gave one over ten times higher in 1 (2%), by 300,000 times, and over ten times lower in 2.", "DFT refines only the potential's lowest saddle for a stage, unless that fails. "], "molecules": {"SiH2Cl2": {"spin": "singlet", "reacting_bonds": ["Si–H 1.47 Å, order 0.94"], "charges_e": ["Si +0.35"], "dipole_D": 1.23, "symmetry_number": 2}, "CH3": {"spin": "doublet", "dipole_D": 0.0, "symmetry_number": 6}, "SiHCl2": {"spin": "doublet", "dipole_D": 1.08, "symmetry_number": 1}, "CH4": {"spin": "singlet", "reacting_bonds": ["C–H 1.10 Å, order 1.00"], "dipole_D": 0.0, "symmetry_number": 12}}, "reaction_enthalpy_at_298_K_kJ_mol": {"ωB97M-V": -52.9, "PW6B95-D3(BJ)": -63.9, "PBE0-D3(BJ)": -62.8, "r²SCAN-D4": -55.7, "CCSD(T)": -50.0, "range": "13.9 kJ/mol, 24% of their mean size", "signs": "agree"}, "of_which_zero_point_kJ_mol": 14.8, "reaction_entropy_at_298_K_J_mol_K": 0.6, "ωB97M-V_reaction_free_energy_at_1_bar_kJ_mol": {"100 °C": -53.0, "200 °C": -52.7, "300 °C": -52.2, "400 °C": -51.5}, "paths": [{"whole_spin": "doublet", "tries": 240, "path": "The lowest found. A lower one may exist.", "stages": [{"saddle_between": "the reactants' complex and the products' complex, by descents in DFT", "imaginary_mode_cm-1": "1011i", "enthalpy_over_the_free_reactants_at_298_K_kJ_mol": {"ωB97M-V": 26.6, "PW6B95-D3(BJ)": 15.1, "PBE0-D3(BJ)": 10.1, "r²SCAN-D4": 13.9, "CCSD(T)": 31.6, "range": "21.5 kJ/mol, 110% of their mean size", "signs": "agree"}, "of_which_zero_point_kJ_mol": 0.5, "entropy_at_298_K_J_mol_K": -115.6, "parting": ["Si–H 1.59 Å, order 0.71"], "forming": ["C–H 1.58 Å, order 0.29"], "charge_on_the_first_reactants_atoms_e": -0.02, "spin_on_them": 0.34, "structure_Å": "Cl 0.00 0.00 0.00; Si 0.22 0.70 -1.91; H 0.85 -0.37 -2.72; H 1.03 2.07 -1.85; Cl -1.63 1.08 -2.71; C 1.74 3.48 -1.71; H 1.01 4.14 -2.20; H 2.68 3.32 -2.26; H 1.82 3.57 -0.63"}]}], "rates": {"°C": [100, 200, 300, 400], "log10_rate_constant_cm3_per_molecule_and_s": {"ωB97M-V": [-16.0, -15.3, -14.7, -14.3], "PW6B95-D3(BJ)": [-14.4, -14.0, -13.7, -13.4], "PBE0-D3(BJ)": [-13.7, -13.4, -13.2, -13.1], "r²SCAN-D4": [-14.2, -13.8, -13.6, -13.3], "CCSD(T)": [-16.7, -15.8, -15.2, -14.7], "range": [3.0, 2.4, 2.0, 1.6]}, "ωB97M-V_log10_chance_per_collision": [-6.8, -6.1, -5.6, -5.2], "ωB97M-V_limited_at_300_°C_by": "a saddle", "ωB97M-V_tunnelling_factor_at_the_highest_saddle": [2.0, 1.5, 1.3, 1.2]}, "run_times": ["search over shapes, conformers and spins, with the learned potential OrbMol-v2, 4 runs (4 to 5 atoms): 9 to 14 s each on 4 vCPUs (AMD EPYC, Intel Xeon).", "ωB97X-D3(BJ) relaxations and vibrations, and single points in four functionals, in PySCF, 4 runs (4 to 5 atoms): 15 to 81 s each on 4 vCPUs (AMD EPYC).", "search for a reaction's path, with the learned potential OrbMol-v2, 2 runs (9 atoms): 138 to 438 s each on 16 vCPUs (AMD EPYC).", "ωB97X-D3(BJ) saddle search and vibrations, and single points in four functionals, in PySCF (9 atoms): 906 s on 4 vCPUs (AMD EPYC).", "CCSD(T) in a triple-zeta basis, and MP2 in that and a quadruple-zeta one, in PySCF (9 atoms): 1,252 s on 8 vCPUs (AMD EPYC).", "CCSD(T) in a triple-zeta basis, and MP2 in that and a quadruple-zeta one, in PySCF, 4 runs (4 to 5 atoms): 7 to 118 s each on 4 vCPUs (AMD EPYC)."]}